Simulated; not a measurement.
{"series": "Thermal ALD on Ir(100) from Ir(C2H4)2Cp", "what_changes": "the co-reactant", "about": "These values are gathered from the members' own records, and the series may have further members that aren't given here. A pair of members is compared in the methods that have both. The methods disagree on it if two put it in opposite orders, each by more than any stated margin, and it's otherwise too close to tell if one is within that margin. Signs are counted likewise. A percentage is null where the mean size is within the margin. Agreement between methods doesn't show that they're right.", "quantities": [{"quantity": "the lowest temperature at which the film grows, limited or not, in K", "methods_and_checks": ["Our own mean-field simulations of thermal ALD on one face of the film, every 25 °C from 50 to 650 °C, with rate constants from plane-wave DFT: rev-vdW-DF2's structures and vibrations, and each functional's single points. Doses are 10 Pa of the precursor for 2 s and 100 Pa of each co-reactant for 10 s. optB88-vdW is close kin to rev-vdW-DF2, and RPBE has no dispersion, which can give a molecule a false barrier to landing. The model has only the film's own surface and buries free carbon only where a quantity says so, so it can miss the decomposition that ends a real window. It assumes that by-products never return, so that an uphill cycle can run, that a dose of Si or B limits itself, and that just one layer of a compound film can react in a cycle, and mixes freely. It also assumes that H and a co-reactant's own species don't crowd the precursor's, though in DFT's layers they do. Many windows rest on that, so a note gives rev-vdW-DF2's value with shared crowding where it differs. Each cycle has its own list of steps, whose choice can change a carbon-bearing precursor's growth hundreds of times, and decide whether there is any. A full layer can jam, since a step's products need their whole size in it, which can give a false lack of growth. Growth can be very sensitive to those sizes: making one residue 7% smaller cut one cycle's a hundredfold, and giving fragments that differ only in H their own sizes, in place of one, moved some onsets by over 200 K, in several functionals alike. Growth counts as the film's where it's near its composition, the precursor doesn't go on depositing with its residues, and no one foreign solid stays favoured, with over one atom a nm² of its foreign elements on the face, through all the doses (in unlimited growth, the precursor's) of the last cycle, or of most of the last ones where they swing. One usually is after some dose, so a real film may be impure. Growth doesn't count as self-limited where a longer dose of the precursor, or of a co-reactant with Al or Zn, was found to raise the deposit steeply, to several layers. All four functionals put every checked deposition from a halide, a carbonyl or RuO4 too far uphill, by about half of its enthalpy's mean size, so a lack of growth, or etching, may be false even where they agree. This model missed our pass mark against published processes (70% of each outcome right, and temperatures within 50 K, better than guessing their median and 75% in order). So did an earlier version, whose cases guided its changes. It ran at its own doses, on flat faces, and is fitted to no case, but wasn't built blind to any. Growth counted, self-limited or not, at any temperature that the paper tried, unless one foreign solid stayed favoured. The figures are rev-vdW-DF2's. Its new cases are too few for a pass. Of 6 processes that grew the metal, it grew it in 3, but all of those are just old cases with one more dose. In 6 that grew an oxide or a nitride, it grew no metal, but nothing else either. For 7 precursors, its temperatures of decomposition were a mean 219 K from the published ones (42% of the absolute temperature; +162 K with its sign), or 120 K (23%; +40 K) if their carbon can become graphite, against 85 K for guessing their median. Many of the published ones are only upper bounds, and one is disputed. On the old cases, which are no test of the changes, it grew the metal in 19 of the 24 that did (RPBE in 4, and rev-vdW-DF2 in 2 if every adsorbate crowds every other), and wrongly in 3 of the 11 that didn't. It was off by 78 K (16%; +58 K) in 18 lowest reported temperatures of growth, against 47 K for guessing, and by 267 K (50%; +255 K) in 8 of decomposition, or 126 K (24%; +37 K) with graphite, against 86 K. Temperatures outside 50 to 650 °C count as those ends, and without graphite 9 of the 15 precursors didn't decompose below 650 °C. Most of the processes that grew the metal burn the ligands of Ru, Rh or Ir, and none confirms the model's growth from a chloride, or of a silicide or an aluminide. The model also missed our pass mark on published processes for Co, Cu, Ni, Pt, W and four nitrides, with no silicide or aluminide among them. They were listed beforehand, but the model was then changed after runs on closely related cycles, and a few weren't calculated. In rev-vdW-DF2 it grew the metal in 13 of 15 that did (7 if every adsorbate crowds every other, and 4 in RPBE), though two of those were only a Cu precursor's own decomposition. The count stayed at 13 until more of nitrogen's steps were added, which made it 14, but that came after these results had been seen, so the gain is no test. It grew the metal in just 2 of 12 more that had been set aside as poorer tests. It grew a conducting nitride in 2 of 10 that did, and only from 450 °C. Of 28 that gave an oxide, another nitride or nothing, it wrongly grew the conductor in 11 (4 with that crowding), and nothing in 14. With O₂ or O₃ as the only co-reactant, all 12 processes of Co, Cu, Ni and W really gave oxides, but it gave the metal in 7. It was off by a mean 122 K (23% of the absolute temperature; +89 K with its sign) in 11 lowest reported temperatures of growth, most of all on the nitrides, against 79 K for guessing their median. In 11 temperatures of decomposition, many only bounds and none on Cu or Ni, it was off by 264 K (51%; +264 K), or 135 K (26%; +84 K) with graphite, against 66 K. Those figures count as 650 °C the 2 that didn't grow below that, and the 7 that didn't decompose (1 with graphite)."], "members": [{"member": "CH3OH", "note": "None up to 923 K in rev-vdW-DF2, r²SCAN+rVV10, optB88-vdW and RPBE. The cycles already deposit from 923 K in r²SCAN+rVV10 (solid C) and 923 K in optB88-vdW (solid C), and only the favouring of that solid keeps this from counting. How much of it would form wasn't calculated. The precursor's carbon has no sink in the model's main runs, so any that stays shuts the face, and limits the growth by assumption. A lack of deposition by the precursor alone, or a window's upper end, is therefore no sign that it's stable. In the other limit, if its carbon can also become graphite with no barrier, which may be too easy, the precursor alone first goes on depositing at 250 °C in rev-vdW-DF2. Only bare C atoms and chains become graphite, so any other fragments can jam the face, and delay that by over 100 K."}, {"member": "H2", "note": "None up to 923 K in RPBE. With shared crowding, 623 K. At 350 °C rev-vdW-DF2 favours solid C after Ir(C2H4)2Cp, by 1.08 eV an atom. The model keeps such atoms on top, for another dose to remove, so a real film may be less pure, or that solid. The precursor's carbon has no sink in the model's main runs, so any that stays shuts the face, and limits the growth by assumption. A lack of deposition by the precursor alone, or a window's upper end, is therefore no sign that it's stable. In the other limit, if its carbon can also become graphite with no barrier, which may be too easy, the precursor alone first goes on depositing at 250 °C in rev-vdW-DF2. Only bare C atoms and chains become graphite, so any other fragments can jam the face, and delay that by over 100 K.", "rev-vdW-DF2": 548.0, "r²SCAN+rVV10": 523.0, "optB88-vdW": 498.0}, {"member": "H2O", "note": "None up to 923 K in RPBE. With shared crowding, none. At 325 °C rev-vdW-DF2 favours solid C after Ir(C2H4)2Cp, by 1.19 eV an atom. The model keeps such atoms on top, for another dose to remove, so a real film may be less pure, or that solid. The precursor's carbon has no sink in the model's main runs, so any that stays shuts the face, and limits the growth by assumption. A lack of deposition by the precursor alone, or a window's upper end, is therefore no sign that it's stable. In the other limit, if its carbon can also become graphite with no barrier, which may be too easy, the precursor alone first goes on depositing at 250 °C in rev-vdW-DF2. Only bare C atoms and chains become graphite, so any other fragments can jam the face, and delay that by over 100 K.", "rev-vdW-DF2": 498.0, "r²SCAN+rVV10": 548.0, "optB88-vdW": 498.0}, {"member": "HCOOH", "note": "None up to 923 K in RPBE. With shared crowding, 898 K. The cycles already deposit from 573 K in rev-vdW-DF2 (solid C), 623 K in r²SCAN+rVV10 (solid C) and 573 K in optB88-vdW (solid C), and only the favouring of that solid keeps this from counting. How much of it would form wasn't calculated. The precursor's carbon has no sink in the model's main runs, so any that stays shuts the face, and limits the growth by assumption. A lack of deposition by the precursor alone, or a window's upper end, is therefore no sign that it's stable. In the other limit, if its carbon can also become graphite with no barrier, which may be too easy, the precursor alone first goes on depositing at 250 °C in rev-vdW-DF2. Only bare C atoms and chains become graphite, so any other fragments can jam the face, and delay that by over 100 K. At 350 °C in r²SCAN+rVV10 the cycles don't settle, but swing, and their mean is given. Such swings need the model's uniform layer, and may not be real.", "rev-vdW-DF2": 798.0, "r²SCAN+rVV10": 898.0, "optB88-vdW": 798.0}, {"member": "N2H4", "note": "None up to 923 K in RPBE. With shared crowding, 698 K. The cycles already deposit from 573 K in optB88-vdW (solid C), and only the favouring of that solid keeps this from counting. How much of it would form wasn't calculated. At 375 °C rev-vdW-DF2 favours solid C after Ir(C2H4)2Cp, by 1.03 eV an atom. The model keeps such atoms on top, for another dose to remove, so a real film may be less pure, or that solid. The precursor's carbon has no sink in the model's main runs, so any that stays shuts the face, and limits the growth by assumption. A lack of deposition by the precursor alone, or a window's upper end, is therefore no sign that it's stable. In the other limit, if its carbon can also become graphite with no barrier, which may be too easy, the precursor alone first goes on depositing at 250 °C in rev-vdW-DF2. Only bare C atoms and chains become graphite, so any other fragments can jam the face, and delay that by over 100 K. At 300 to 325 °C in optB88-vdW the cycles don't settle, but swing, and their mean is given. Such swings need the model's uniform layer, and may not be real.", "rev-vdW-DF2": 598.0, "r²SCAN+rVV10": 623.0, "optB88-vdW": 598.0}, {"member": "NH3", "note": "None up to 923 K in RPBE. With shared crowding, none. The cycles already deposit from 598 K in optB88-vdW (solid C), and only the favouring of that solid keeps this from counting. How much of it would form wasn't calculated. At 375 °C rev-vdW-DF2 favours solid C after Ir(C2H4)2Cp, by 1.01 eV an atom. The model keeps such atoms on top, for another dose to remove, so a real film may be less pure, or that solid. The precursor's carbon has no sink in the model's main runs, so any that stays shuts the face, and limits the growth by assumption. A lack of deposition by the precursor alone, or a window's upper end, is therefore no sign that it's stable. In the other limit, if its carbon can also become graphite with no barrier, which may be too easy, the precursor alone first goes on depositing at 250 °C in rev-vdW-DF2. Only bare C atoms and chains become graphite, so any other fragments can jam the face, and delay that by over 100 K. At 325 to 350 °C in rev-vdW-DF2; 300 to 325 °C in optB88-vdW the cycles don't settle, but swing, and their mean is given. Such swings need the model's uniform layer, and may not be real.", "rev-vdW-DF2": 623.0, "r²SCAN+rVV10": 648.0, "optB88-vdW": 623.0}, {"member": "O2", "note": "None up to 923 K in RPBE. Perhaps lower in rev-vdW-DF2. With shared crowding, 598 K. The cycles already deposit from 348 K in r²SCAN+rVV10 (solid IrO2) and 323 K in optB88-vdW (solid IrO2), and only the favouring of that solid keeps this from counting. How much of it would form wasn't calculated. At 225 °C rev-vdW-DF2 favours solid C after Ir(C2H4)2Cp, by 0.68 eV an atom; and IrO2 after O2, by 0.49 eV an atom. The model keeps such atoms on top, for another dose to remove, so a real film may be less pure, or that solid. The precursor's carbon has no sink in the model's main runs, so any that stays shuts the face, and limits the growth by assumption. A lack of deposition by the precursor alone, or a window's upper end, is therefore no sign that it's stable. In the other limit, if its carbon can also become graphite with no barrier, which may be too easy, the precursor alone first goes on depositing at 250 °C in rev-vdW-DF2. Only bare C atoms and chains become graphite, so any other fragments can jam the face, and delay that by over 100 K. IrO2 or IrO3 leaves as fast as its vapour pressure in the model allows at 325 to 650 °C in rev-vdW-DF2; 500 to 650 °C in r²SCAN+rVV10; 350 to 650 °C in optB88-vdW. That rate is an upper bound, and the pressure can be several powers of ten off, so any etching, onset or end of growth there is unsure. Up to 400 °C the film is etched as IrO3 in only some functionals (400 °C in rev-vdW-DF2; 400 °C in optB88-vdW; 50 to 400 °C in RPBE), so that may be their error. At 50 °C that gas's vapour pressure is about 1e-21 Pa in rev-vdW-DF2, 1e-30 Pa in r²SCAN+rVV10, 1e-22 Pa in optB88-vdW and 1e2 Pa in RPBE.", "rev-vdW-DF2": 323.0, "r²SCAN+rVV10": 373.0, "optB88-vdW": 348.0}, {"member": "O2 and then H2", "note": "None up to 923 K in RPBE. Perhaps lower in optB88-vdW. With shared crowding, 323 K. At 225 °C rev-vdW-DF2 favours solid C after Ir(C2H4)2Cp, by 0.74 eV an atom; and IrO2 after O2, by 0.49 eV an atom. The model keeps such atoms on top, for another dose to remove, so a real film may be less pure, or that solid. The precursor's carbon has no sink in the model's main runs, so any that stays shuts the face, and limits the growth by assumption. A lack of deposition by the precursor alone, or a window's upper end, is therefore no sign that it's stable. In the other limit, if its carbon can also become graphite with no barrier, which may be too easy, the precursor alone first goes on depositing at 250 °C in rev-vdW-DF2. Only bare C atoms and chains become graphite, so any other fragments can jam the face, and delay that by over 100 K. IrO2 or IrO3 leaves as fast as its vapour pressure in the model allows at 325 to 650 °C in rev-vdW-DF2; 500 to 650 °C in r²SCAN+rVV10; 350 to 650 °C in optB88-vdW. That rate is an upper bound, and the pressure can be several powers of ten off, so any etching, onset or end of growth there is unsure. Up to 400 °C the film is etched as IrO3 in only some functionals (400 °C in rev-vdW-DF2; 400 °C in optB88-vdW; 50 to 400 °C in RPBE), so that may be their error. At 50 °C that gas's vapour pressure is about 1e-21 Pa in rev-vdW-DF2, 1e-30 Pa in r²SCAN+rVV10, 1e-22 Pa in optB88-vdW and 1e2 Pa in RPBE.", "rev-vdW-DF2": 348.0, "r²SCAN+rVV10": 348.0, "optB88-vdW": 323.0}, {"member": "O3", "note": "None up to 923 K in RPBE. Perhaps lower in rev-vdW-DF2. With shared crowding, 623 K. The cycles already deposit from 348 K in r²SCAN+rVV10 (solid IrO2) and 323 K in optB88-vdW (solid IrO2), and only the favouring of that solid keeps this from counting. How much of it would form wasn't calculated. At 225 °C rev-vdW-DF2 favours solid C after Ir(C2H4)2Cp, by 0.68 eV an atom; and IrO2 after O3, by 0.49 eV an atom. The model keeps such atoms on top, for another dose to remove, so a real film may be less pure, or that solid. The precursor's carbon has no sink in the model's main runs, so any that stays shuts the face, and limits the growth by assumption. A lack of deposition by the precursor alone, or a window's upper end, is therefore no sign that it's stable. In the other limit, if its carbon can also become graphite with no barrier, which may be too easy, the precursor alone first goes on depositing at 250 °C in rev-vdW-DF2. Only bare C atoms and chains become graphite, so any other fragments can jam the face, and delay that by over 100 K. IrO2 or IrO3 leaves as fast as its vapour pressure in the model allows at 325 to 650 °C in rev-vdW-DF2; 500 to 650 °C in r²SCAN+rVV10; 350 to 650 °C in optB88-vdW. That rate is an upper bound, and the pressure can be several powers of ten off, so any etching, onset or end of growth there is unsure. Up to 400 °C the film is etched as IrO3 in only some functionals (400 °C in rev-vdW-DF2; 400 °C in optB88-vdW; 50 to 400 °C in RPBE), so that may be their error. At 50 °C that gas's vapour pressure is about 1e-21 Pa in rev-vdW-DF2, 1e-30 Pa in r²SCAN+rVV10, 1e-22 Pa in optB88-vdW and 1e2 Pa in RPBE.", "rev-vdW-DF2": 323.0, "r²SCAN+rVV10": 373.0, "optB88-vdW": 348.0}, {"member": "O3 and then H2", "note": "None up to 923 K in RPBE. Perhaps lower in optB88-vdW. With shared crowding, 323 K. At 225 °C rev-vdW-DF2 favours solid C after Ir(C2H4)2Cp, by 0.74 eV an atom; and IrO2 after O3, by 0.49 eV an atom. The model keeps such atoms on top, for another dose to remove, so a real film may be less pure, or that solid. The precursor's carbon has no sink in the model's main runs, so any that stays shuts the face, and limits the growth by assumption. A lack of deposition by the precursor alone, or a window's upper end, is therefore no sign that it's stable. In the other limit, if its carbon can also become graphite with no barrier, which may be too easy, the precursor alone first goes on depositing at 250 °C in rev-vdW-DF2. Only bare C atoms and chains become graphite, so any other fragments can jam the face, and delay that by over 100 K. IrO2 or IrO3 leaves as fast as its vapour pressure in the model allows at 325 to 650 °C in rev-vdW-DF2; 500 to 650 °C in r²SCAN+rVV10; 350 to 650 °C in optB88-vdW. That rate is an upper bound, and the pressure can be several powers of ten off, so any etching, onset or end of growth there is unsure. Up to 400 °C the film is etched as IrO3 in only some functionals (400 °C in rev-vdW-DF2; 400 °C in optB88-vdW; 50 to 400 °C in RPBE), so that may be their error. At 50 °C that gas's vapour pressure is about 1e-21 Pa in rev-vdW-DF2, 1e-30 Pa in r²SCAN+rVV10, 1e-22 Pa in optB88-vdW and 1e2 Pa in RPBE.", "rev-vdW-DF2": 348.0, "r²SCAN+rVV10": 348.0, "optB88-vdW": 323.0}], "agreement": {"margin": 25.0, "all methods": {"on_each_member's_sign": {"agree": 9, "disagree": 0}, "on_each_pair's_order": {"agree": 28, "disagree": 0, "too_close_to_tell": 8}}, "r²SCAN+rVV10 against rev-vdW-DF2": {"on_each_member's_sign": {"agree": 9, "disagree": 0}, "on_each_pair's_order": {"agree": 28, "disagree": 0, "too_close_to_tell": 8}, "mean_difference": 30.6, "mean_absolute_difference_as_percent_of_the_mean_size": 7.4, "mean_absolute_difference_in_changes_between_members_as_percent_of_their_mean_size": 22.1}, "optB88-vdW against rev-vdW-DF2": {"on_each_member's_sign": {"agree": 9, "disagree": 0}, "on_each_pair's_order": {"agree": 28, "disagree": 0, "too_close_to_tell": 8}, "mean_difference": -5.56, "mean_absolute_difference_as_percent_of_the_mean_size": 3.4, "mean_absolute_difference_in_changes_between_members_as_percent_of_their_mean_size": 14.3}}}, {"quantity": "the width of the film's window of self-limited growth up to 400 °C, in K (25 for each temperature in it)", "methods_and_checks": ["Our own mean-field simulations of thermal ALD on one face of the film, every 25 °C from 50 to 650 °C, with rate constants from plane-wave DFT: rev-vdW-DF2's structures and vibrations, and each functional's single points. Doses are 10 Pa of the precursor for 2 s and 100 Pa of each co-reactant for 10 s. optB88-vdW is close kin to rev-vdW-DF2, and RPBE has no dispersion, which can give a molecule a false barrier to landing. The model has only the film's own surface and buries free carbon only where a quantity says so, so it can miss the decomposition that ends a real window. It assumes that by-products never return, so that an uphill cycle can run, that a dose of Si or B limits itself, and that just one layer of a compound film can react in a cycle, and mixes freely. It also assumes that H and a co-reactant's own species don't crowd the precursor's, though in DFT's layers they do. Many windows rest on that, so a note gives rev-vdW-DF2's value with shared crowding where it differs. Each cycle has its own list of steps, whose choice can change a carbon-bearing precursor's growth hundreds of times, and decide whether there is any. A full layer can jam, since a step's products need their whole size in it, which can give a false lack of growth. Growth can be very sensitive to those sizes: making one residue 7% smaller cut one cycle's a hundredfold, and giving fragments that differ only in H their own sizes, in place of one, moved some onsets by over 200 K, in several functionals alike. Growth counts as the film's where it's near its composition, the precursor doesn't go on depositing with its residues, and no one foreign solid stays favoured, with over one atom a nm² of its foreign elements on the face, through all the doses (in unlimited growth, the precursor's) of the last cycle, or of most of the last ones where they swing. One usually is after some dose, so a real film may be impure. Growth doesn't count as self-limited where a longer dose of the precursor, or of a co-reactant with Al or Zn, was found to raise the deposit steeply, to several layers. All four functionals put every checked deposition from a halide, a carbonyl or RuO4 too far uphill, by about half of its enthalpy's mean size, so a lack of growth, or etching, may be false even where they agree. This model missed our pass mark against published processes (70% of each outcome right, and temperatures within 50 K, better than guessing their median and 75% in order). So did an earlier version, whose cases guided its changes. It ran at its own doses, on flat faces, and is fitted to no case, but wasn't built blind to any. Growth counted, self-limited or not, at any temperature that the paper tried, unless one foreign solid stayed favoured. The figures are rev-vdW-DF2's. Its new cases are too few for a pass. Of 6 processes that grew the metal, it grew it in 3, but all of those are just old cases with one more dose. In 6 that grew an oxide or a nitride, it grew no metal, but nothing else either. For 7 precursors, its temperatures of decomposition were a mean 219 K from the published ones (42% of the absolute temperature; +162 K with its sign), or 120 K (23%; +40 K) if their carbon can become graphite, against 85 K for guessing their median. Many of the published ones are only upper bounds, and one is disputed. On the old cases, which are no test of the changes, it grew the metal in 19 of the 24 that did (RPBE in 4, and rev-vdW-DF2 in 2 if every adsorbate crowds every other), and wrongly in 3 of the 11 that didn't. It was off by 78 K (16%; +58 K) in 18 lowest reported temperatures of growth, against 47 K for guessing, and by 267 K (50%; +255 K) in 8 of decomposition, or 126 K (24%; +37 K) with graphite, against 86 K. Temperatures outside 50 to 650 °C count as those ends, and without graphite 9 of the 15 precursors didn't decompose below 650 °C. Most of the processes that grew the metal burn the ligands of Ru, Rh or Ir, and none confirms the model's growth from a chloride, or of a silicide or an aluminide. The model also missed our pass mark on published processes for Co, Cu, Ni, Pt, W and four nitrides, with no silicide or aluminide among them. They were listed beforehand, but the model was then changed after runs on closely related cycles, and a few weren't calculated. In rev-vdW-DF2 it grew the metal in 13 of 15 that did (7 if every adsorbate crowds every other, and 4 in RPBE), though two of those were only a Cu precursor's own decomposition. The count stayed at 13 until more of nitrogen's steps were added, which made it 14, but that came after these results had been seen, so the gain is no test. It grew the metal in just 2 of 12 more that had been set aside as poorer tests. It grew a conducting nitride in 2 of 10 that did, and only from 450 °C. Of 28 that gave an oxide, another nitride or nothing, it wrongly grew the conductor in 11 (4 with that crowding), and nothing in 14. With O₂ or O₃ as the only co-reactant, all 12 processes of Co, Cu, Ni and W really gave oxides, but it gave the metal in 7. It was off by a mean 122 K (23% of the absolute temperature; +89 K with its sign) in 11 lowest reported temperatures of growth, most of all on the nitrides, against 79 K for guessing their median. In 11 temperatures of decomposition, many only bounds and none on Cu or Ni, it was off by 264 K (51%; +264 K), or 135 K (26%; +84 K) with graphite, against 66 K. Those figures count as 650 °C the 2 that didn't grow below that, and the 7 that didn't decompose (1 with graphite)."], "members": [{"member": "CH3OH", "note": "The precursor's carbon has no sink in the model's main runs, so any that stays shuts the face, and limits the growth by assumption. A lack of deposition by the precursor alone, or a window's upper end, is therefore no sign that it's stable. In the other limit, if its carbon can also become graphite with no barrier, which may be too easy, the precursor alone first goes on depositing at 250 °C in rev-vdW-DF2. Only bare C atoms and chains become graphite, so any other fragments can jam the face, and delay that by over 100 K.", "rev-vdW-DF2": 0.0, "r²SCAN+rVV10": 0.0, "optB88-vdW": 0.0, "RPBE": 0.0}, {"member": "H2", "note": "With shared crowding, 75 K. The precursor's own deposition leaves 0 K of rev-vdW-DF2's window if its carbon can also become graphite with no barrier. At 350 °C rev-vdW-DF2 favours solid C after Ir(C2H4)2Cp, by 1.08 eV an atom. The model keeps such atoms on top, for another dose to remove, so a real film may be less pure, or that solid. The precursor's carbon has no sink in the model's main runs, so any that stays shuts the face, and limits the growth by assumption. A lack of deposition by the precursor alone, or a window's upper end, is therefore no sign that it's stable. In the other limit, if its carbon can also become graphite with no barrier, which may be too easy, the precursor alone first goes on depositing at 250 °C in rev-vdW-DF2. Only bare C atoms and chains become graphite, so any other fragments can jam the face, and delay that by over 100 K.", "rev-vdW-DF2": 150.0, "r²SCAN+rVV10": 175.0, "optB88-vdW": 200.0, "RPBE": 0.0}, {"member": "H2O", "note": "With shared crowding, 0 K. The precursor's own deposition leaves 25 K of rev-vdW-DF2's window if its carbon can also become graphite with no barrier. At 325 °C rev-vdW-DF2 favours solid C after Ir(C2H4)2Cp, by 1.19 eV an atom. The model keeps such atoms on top, for another dose to remove, so a real film may be less pure, or that solid. The precursor's carbon has no sink in the model's main runs, so any that stays shuts the face, and limits the growth by assumption. A lack of deposition by the precursor alone, or a window's upper end, is therefore no sign that it's stable. In the other limit, if its carbon can also become graphite with no barrier, which may be too easy, the precursor alone first goes on depositing at 250 °C in rev-vdW-DF2. Only bare C atoms and chains become graphite, so any other fragments can jam the face, and delay that by over 100 K.", "rev-vdW-DF2": 200.0, "r²SCAN+rVV10": 150.0, "optB88-vdW": 200.0, "RPBE": 0.0}, {"member": "HCOOH", "note": "The precursor's carbon has no sink in the model's main runs, so any that stays shuts the face, and limits the growth by assumption. A lack of deposition by the precursor alone, or a window's upper end, is therefore no sign that it's stable. In the other limit, if its carbon can also become graphite with no barrier, which may be too easy, the precursor alone first goes on depositing at 250 °C in rev-vdW-DF2. Only bare C atoms and chains become graphite, so any other fragments can jam the face, and delay that by over 100 K. At 350 °C in r²SCAN+rVV10 the cycles don't settle, but swing, and their mean is given. Such swings need the model's uniform layer, and may not be real.", "rev-vdW-DF2": 0.0, "r²SCAN+rVV10": 0.0, "optB88-vdW": 0.0, "RPBE": 0.0}, {"member": "N2H4", "note": "With shared crowding, 0 K. The precursor's own deposition leaves 0 K of rev-vdW-DF2's window if its carbon can also become graphite with no barrier. At 375 °C rev-vdW-DF2 favours solid C after Ir(C2H4)2Cp, by 1.03 eV an atom. The model keeps such atoms on top, for another dose to remove, so a real film may be less pure, or that solid. The precursor's carbon has no sink in the model's main runs, so any that stays shuts the face, and limits the growth by assumption. A lack of deposition by the precursor alone, or a window's upper end, is therefore no sign that it's stable. In the other limit, if its carbon can also become graphite with no barrier, which may be too easy, the precursor alone first goes on depositing at 250 °C in rev-vdW-DF2. Only bare C atoms and chains become graphite, so any other fragments can jam the face, and delay that by over 100 K. At 300 to 325 °C in optB88-vdW the cycles don't settle, but swing, and their mean is given. Such swings need the model's uniform layer, and may not be real.", "rev-vdW-DF2": 100.0, "r²SCAN+rVV10": 75.0, "optB88-vdW": 100.0, "RPBE": 0.0}, {"member": "NH3", "note": "With shared crowding, 0 K. The precursor's own deposition leaves 0 K of rev-vdW-DF2's window if its carbon can also become graphite with no barrier. At 375 °C rev-vdW-DF2 favours solid C after Ir(C2H4)2Cp, by 1.01 eV an atom. The model keeps such atoms on top, for another dose to remove, so a real film may be less pure, or that solid. The precursor's carbon has no sink in the model's main runs, so any that stays shuts the face, and limits the growth by assumption. A lack of deposition by the precursor alone, or a window's upper end, is therefore no sign that it's stable. In the other limit, if its carbon can also become graphite with no barrier, which may be too easy, the precursor alone first goes on depositing at 250 °C in rev-vdW-DF2. Only bare C atoms and chains become graphite, so any other fragments can jam the face, and delay that by over 100 K. At 325 to 350 °C in rev-vdW-DF2; 300 to 325 °C in optB88-vdW the cycles don't settle, but swing, and their mean is given. Such swings need the model's uniform layer, and may not be real.", "rev-vdW-DF2": 75.0, "r²SCAN+rVV10": 50.0, "optB88-vdW": 75.0, "RPBE": 0.0}, {"member": "O2", "note": "With shared crowding, 50 K. The precursor's own deposition leaves 200 K of rev-vdW-DF2's window if its carbon can also become graphite with no barrier. At 225 °C rev-vdW-DF2 favours solid C after Ir(C2H4)2Cp, by 0.68 eV an atom; and IrO2 after O2, by 0.49 eV an atom. The model keeps such atoms on top, for another dose to remove, so a real film may be less pure, or that solid. The precursor's carbon has no sink in the model's main runs, so any that stays shuts the face, and limits the growth by assumption. A lack of deposition by the precursor alone, or a window's upper end, is therefore no sign that it's stable. In the other limit, if its carbon can also become graphite with no barrier, which may be too easy, the precursor alone first goes on depositing at 250 °C in rev-vdW-DF2. Only bare C atoms and chains become graphite, so any other fragments can jam the face, and delay that by over 100 K. IrO2 or IrO3 leaves as fast as its vapour pressure in the model allows at 325 to 650 °C in rev-vdW-DF2; 500 to 650 °C in r²SCAN+rVV10; 350 to 650 °C in optB88-vdW. That rate is an upper bound, and the pressure can be several powers of ten off, so any etching, onset or end of growth there is unsure. Up to 400 °C the film is etched as IrO3 in only some functionals (400 °C in rev-vdW-DF2; 400 °C in optB88-vdW; 50 to 400 °C in RPBE), so that may be their error. At 50 °C that gas's vapour pressure is about 1e-21 Pa in rev-vdW-DF2, 1e-30 Pa in r²SCAN+rVV10, 1e-22 Pa in optB88-vdW and 1e2 Pa in RPBE.", "rev-vdW-DF2": 350.0, "r²SCAN+rVV10": 325.0, "optB88-vdW": 325.0, "RPBE": 0.0}, {"member": "O2 and then H2", "note": "With shared crowding, 275 K. The precursor's own deposition leaves 175 K of rev-vdW-DF2's window if its carbon can also become graphite with no barrier. At 225 °C rev-vdW-DF2 favours solid C after Ir(C2H4)2Cp, by 0.74 eV an atom; and IrO2 after O2, by 0.49 eV an atom. The model keeps such atoms on top, for another dose to remove, so a real film may be less pure, or that solid. The precursor's carbon has no sink in the model's main runs, so any that stays shuts the face, and limits the growth by assumption. A lack of deposition by the precursor alone, or a window's upper end, is therefore no sign that it's stable. In the other limit, if its carbon can also become graphite with no barrier, which may be too easy, the precursor alone first goes on depositing at 250 °C in rev-vdW-DF2. Only bare C atoms and chains become graphite, so any other fragments can jam the face, and delay that by over 100 K. IrO2 or IrO3 leaves as fast as its vapour pressure in the model allows at 325 to 650 °C in rev-vdW-DF2; 500 to 650 °C in r²SCAN+rVV10; 350 to 650 °C in optB88-vdW. That rate is an upper bound, and the pressure can be several powers of ten off, so any etching, onset or end of growth there is unsure. Up to 400 °C the film is etched as IrO3 in only some functionals (400 °C in rev-vdW-DF2; 400 °C in optB88-vdW; 50 to 400 °C in RPBE), so that may be their error. At 50 °C that gas's vapour pressure is about 1e-21 Pa in rev-vdW-DF2, 1e-30 Pa in r²SCAN+rVV10, 1e-22 Pa in optB88-vdW and 1e2 Pa in RPBE.", "rev-vdW-DF2": 300.0, "r²SCAN+rVV10": 350.0, "optB88-vdW": 350.0, "RPBE": 0.0}, {"member": "O3", "note": "With shared crowding, 25 K. The precursor's own deposition leaves 200 K of rev-vdW-DF2's window if its carbon can also become graphite with no barrier. At 225 °C rev-vdW-DF2 favours solid C after Ir(C2H4)2Cp, by 0.68 eV an atom; and IrO2 after O3, by 0.49 eV an atom. The model keeps such atoms on top, for another dose to remove, so a real film may be less pure, or that solid. The precursor's carbon has no sink in the model's main runs, so any that stays shuts the face, and limits the growth by assumption. A lack of deposition by the precursor alone, or a window's upper end, is therefore no sign that it's stable. In the other limit, if its carbon can also become graphite with no barrier, which may be too easy, the precursor alone first goes on depositing at 250 °C in rev-vdW-DF2. Only bare C atoms and chains become graphite, so any other fragments can jam the face, and delay that by over 100 K. IrO2 or IrO3 leaves as fast as its vapour pressure in the model allows at 325 to 650 °C in rev-vdW-DF2; 500 to 650 °C in r²SCAN+rVV10; 350 to 650 °C in optB88-vdW. That rate is an upper bound, and the pressure can be several powers of ten off, so any etching, onset or end of growth there is unsure. Up to 400 °C the film is etched as IrO3 in only some functionals (400 °C in rev-vdW-DF2; 400 °C in optB88-vdW; 50 to 400 °C in RPBE), so that may be their error. At 50 °C that gas's vapour pressure is about 1e-21 Pa in rev-vdW-DF2, 1e-30 Pa in r²SCAN+rVV10, 1e-22 Pa in optB88-vdW and 1e2 Pa in RPBE.", "rev-vdW-DF2": 350.0, "r²SCAN+rVV10": 325.0, "optB88-vdW": 325.0, "RPBE": 0.0}, {"member": "O3 and then H2", "note": "With shared crowding, 275 K. The precursor's own deposition leaves 175 K of rev-vdW-DF2's window if its carbon can also become graphite with no barrier. At 225 °C rev-vdW-DF2 favours solid C after Ir(C2H4)2Cp, by 0.74 eV an atom; and IrO2 after O3, by 0.49 eV an atom. The model keeps such atoms on top, for another dose to remove, so a real film may be less pure, or that solid. The precursor's carbon has no sink in the model's main runs, so any that stays shuts the face, and limits the growth by assumption. A lack of deposition by the precursor alone, or a window's upper end, is therefore no sign that it's stable. In the other limit, if its carbon can also become graphite with no barrier, which may be too easy, the precursor alone first goes on depositing at 250 °C in rev-vdW-DF2. Only bare C atoms and chains become graphite, so any other fragments can jam the face, and delay that by over 100 K. IrO2 or IrO3 leaves as fast as its vapour pressure in the model allows at 325 to 650 °C in rev-vdW-DF2; 500 to 650 °C in r²SCAN+rVV10; 350 to 650 °C in optB88-vdW. That rate is an upper bound, and the pressure can be several powers of ten off, so any etching, onset or end of growth there is unsure. Up to 400 °C the film is etched as IrO3 in only some functionals (400 °C in rev-vdW-DF2; 400 °C in optB88-vdW; 50 to 400 °C in RPBE), so that may be their error. At 50 °C that gas's vapour pressure is about 1e-21 Pa in rev-vdW-DF2, 1e-30 Pa in r²SCAN+rVV10, 1e-22 Pa in optB88-vdW and 1e2 Pa in RPBE.", "rev-vdW-DF2": 300.0, "r²SCAN+rVV10": 350.0, "optB88-vdW": 350.0, "RPBE": 0.0}], "agreement": {"margin": 25.0, "all methods but RPBE": {"on_each_member's_sign": {"agree": 8, "disagree": 0, "too_close_to_tell": 2}, "on_each_pair's_order": {"agree": 36, "disagree": 0, "too_close_to_tell": 9}}, "all methods": {"on_each_member's_sign": {"agree": 0, "disagree": 0, "too_close_to_tell": 10}, "on_each_pair's_order": {"agree": 0, "disagree": 0, "too_close_to_tell": 45}}, "r²SCAN+rVV10 against rev-vdW-DF2": {"on_each_member's_sign": {"agree": 8, "disagree": 0, "too_close_to_tell": 2}, "on_each_pair's_order": {"agree": 36, "disagree": 0, "too_close_to_tell": 9}, "mean_difference": -2.5, "mean_absolute_difference_as_percent_of_the_mean_size": 15.1, "mean_absolute_difference_in_changes_between_members_as_percent_of_their_mean_size": 24.1}, "optB88-vdW against rev-vdW-DF2": {"on_each_member's_sign": {"agree": 8, "disagree": 0, "too_close_to_tell": 2}, "on_each_pair's_order": {"agree": 36, "disagree": 0, "too_close_to_tell": 9}, "mean_difference": 10.0, "mean_absolute_difference_as_percent_of_the_mean_size": 11.0, "mean_absolute_difference_in_changes_between_members_as_percent_of_their_mean_size": 19.7}, "RPBE against rev-vdW-DF2": {"on_each_member's_sign": {"agree": 0, "disagree": 0, "too_close_to_tell": 10}, "on_each_pair's_order": {"agree": 0, "disagree": 0, "too_close_to_tell": 45}, "mean_difference": -182.0, "mean_absolute_difference_as_percent_of_the_mean_size": 100.0, "mean_absolute_difference_in_changes_between_members_as_percent_of_their_mean_size": 100.0}}}]}